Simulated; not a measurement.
{"material": "F-43m AlAs(110) on Fm-3m Rb₂SnCl₆(110)", "family": "junctions of semiconductors and insulators", "design": {"substrate": "Rb2SnCl6", "film": "AlAs", "fit": 1}, "method": "One abrupt interface between two stoichiometric slabs in vacuum, at 0 K, with the film strained to the substrate. Indices are on the axes of each space group's standard setting. Each crystal was relaxed beforehand in r²SCAN+rVV10 in VASP. The learned potential PET-MAD ranked its faces and endings, and with D3 chose the arrangement, and but for magnetic metals and some other magnets set the film's thinning and inner displacements and each slab's far face, which DFT holds as they are. r²SCAN+rVV10 in our DFT code (PAW, 480 eV, dipole correction) relaxed up to 6 Å on each side of the interface, and the same atoms of each slab alone, for up to three pairs of endings. The values are those of the pair with the highest work of separation less the cost of its two cuts, which is the potential's less what the bare slabs gain in DFT. Band edges are those of the unstrained bulk crystals in HSE06, plus any spin–orbit shift from r²SCAN in VASP, lined up by the atoms' potentials in each slab's middle, and followed to the interface along any field there.", "check_against_measurements": {"summary": "The valence offsets were compared with published measurements on 103 pairs, whatever face was measured, and the conduction offsets on 40, many of them derived from measured gaps. They were 0.91 and 0.93 eV off (root mean square). Half of the valence offsets were within 0.38 eV, but 19 missed by over 1 eV, and the worst by 3.9 eV. Sorted afterwards, those with a face that is said to be made neutral by a partly filled plane, or with a warning of a field, did no better than predicting no change, and those with a gap of over 6 eV were about 1.2 eV off. The work and the dipole are unchecked. About a fifth of the library was added after this comparison: most of its magnets, ordered alloys and semimetals, every crystal of over 24 atoms, and those with Pr, Nd or a noble gas.", "properties": {"valence offset": {"bar": "missed, with a mean error in a change of 0.92 eV, against a bar of 0.35 and 1.76 for predicting no change", "least_change_taken_as_resolved": "0.95 eV"}, "conduction offset": {"bar": "missed, with a mean error in a change of 0.70 eV, against a bar of 0.35 and 1.42 for predicting no change", "least_change_taken_as_resolved": "0.95 eV"}}}, "known_limit": "Our DFT code often warns that a k-mesh, which is shifted off Γ, lacks the crystal's symmetry. For 107 bulk crystals with that warning, the HSE06 gaps were within 0.1 eV of VASP's. Its effect on the slabs is untested.", "warnings": ["Nothing tests how far the two crystals would react in time, or whether this interface could be grown. Other faces, endings or oxygen contents can give very different values."], "caution": "Some of these results are doubtful; see the notes after them.", "substrate": {"formula": "Rb2SnCl6", "space_group": "Fm-3m", "lattice_lengths_A": [10.023, 10.023, 10.023], "face": "(110)", "cells_in_the_ending": 1, "outer_planes_before_relaxing": "Cl₂, Rb₂SnCl₂ at 1.7 Å (the cut goes through a plane of Cl₄, and leaves it partly filled, with Cl₂)", "on_the_relaxed_bare_face": "each element's outermost atom lies at a depth of 0.0 Å for Cl, 1.6 Å for Sn and 1.8 Å for Rb", "hse06_gap_eV": 3.78, "r2scan_rvv10_gap_without_spin_orbit_coupling_eV": 2.93, "spin_orbit_coupling_included": true, "bare_ionisation_energy_eV": 8.23, "bare_electron_affinity_eV": 4.45}, "film": {"formula": "AlAs", "space_group": "F-43m", "lattice_lengths_A": [5.667, 5.667, 5.667], "face": "(110)", "cells_in_the_ending": 1, "outer_planes_before_relaxing": "AlAs, AlAs at 2.0 Å", "on_the_relaxed_bare_face": "each element's outermost atom lies at a depth of 0.0 Å for As and 0.7 Å for Al", "note": "The lattice lengths are the unstrained crystal's, and the bare levels the strained film's.", "hse06_gap_eV": 1.98, "r2scan_rvv10_gap_without_spin_orbit_coupling_eV": 1.76, "spin_orbit_coupling_included": true, "bare_ionisation_energy_eV": 5.84, "bare_electron_affinity_eV": 3.86}, "fit": "3 cells of AlAs(110) on 1 of Rb₂SnCl₆(110), with [1-1-2] along [1-10], in 71.0 Å² and 108 atoms; the film is strained by +2.1% and +2.1% in the plane and −1.1% along its normal", "values": {"valence_offset_eV": 2.65, "conduction_offset_eV": 0.86, "work_of_separation_J_per_m2": 0.55, "shortest_distance_across_A": 2.18, "interface_dipole_eV": 0.27, "alignment": "staggered (type II), with the lower conduction edge in Rb₂SnCl₆ and the higher valence edge in AlAs"}, "standard_errors": {}, "definitions": {"valence_offset_eV": "The film's valence edge less the substrate's.", "conduction_offset_eV": "The film's conduction edge less the substrate's.", "work_of_separation_J_per_m2": "The energy to part the interface into two relaxed slabs, with the film still strained.", "shortest_distance_across_A": "The shortest distance between an atom of the substrate and one of the film.", "interface_dipole_eV": "How far joining raises the film's levels against the substrate's, from where a common vacuum level puts them."}, "search": ["the learned potential PET-MAD, with D3's dispersion, relaxed 32 placings, and has a work of separation of 0.57 J/m² for this one", "Rb₂SnCl₆ ends, before relaxing and in one cell of its face, in Cl₂, Rb₂SnCl₂ at 1.7 Å (the cut goes through a plane of Cl₄, and leaves it partly filled, with Cl₂)", "AlAs ends, before relaxing and in one cell of its face, in AlAs, AlAs at 2.0 Å"], "other_endings": [], "bonding": "shortest distance across 2.18 Å (Al–Cl, the film's atom first); contacts within 1.17 times their covalent radii and 0.7 Å of both atoms' shortest: Al–Cl 2.8 per nm² at 2.18–2.22 Å, As–Cl 1.4 per nm² at 2.26 Å, As–Rb 1.4 per nm² at 3.75 Å", "structure": {"cell_A": [[7.087, 0.0, 0.0], [0.0, 10.023, 0.0], [0.0, 0.0, 53.76]], "symbols": "Cl Cl Rb Rb Sn Cl Cl Cl Cl Cl Cl Rb Rb Sn Cl Cl Cl Cl Cl Cl Rb Rb Sn Cl Cl Cl Cl Cl Cl Rb Rb Sn Cl Cl Cl Cl Cl Cl Rb Rb Sn Cl Cl Cl Cl Cl Cl Rb Rb Sn Cl Cl Cl Cl Al As Al As Al As Al As Al As Al As Al As Al As Al As Al As Al As Al As Al As Al As Al As Al As Al As Al As Al As Al As Al As Al As Al As Al As Al As Al As Al As", "substrate_atoms": 54, "positions_from_the_learned_potential_A": [[1.76, 5.02, 7.22], [5.32, 5.01, 7.23], [0.0, 7.34, 9.07], [7.09, 2.68, 9.07], [3.54, 5.01, 8.85], [3.54, 2.56, 8.93], [3.55, 7.46, 8.93], [5.23, 5.01, 10.66], [1.85, 5.01, 10.66], [5.38, 0.0, 10.71], [1.71, 10.02, 10.71], [3.54, 2.52, 12.46], [3.54, 7.5, 12.46], [0.0, 0.0, 12.47], [7.08, 7.58, 12.48], [0.0, 2.45, 12.48], [1.73, 10.02, 14.19], [5.36, 10.02, 14.19], [1.82, 5.01, 14.28], [5.27, 5.01, 14.28], [0.0, 7.52, 16.01], [0.0, 2.51, 16.01], [3.54, 5.01, 16.01], [3.54, 2.57, 16.01], [3.54, 7.45, 16.01], [5.27, 5.01, 17.74], [1.82, 5.01, 17.74], [5.36, 10.02, 17.82], [1.73, 10.02, 17.82], [3.54, 2.51, 19.55], [3.54, 7.52, 19.55], [0.0, 0.0, 19.55], [0.0, 7.58, 19.55], [0.0, 2.44, 19.55], [1.73, 0.0, 21.28], [5.36, 0.0, 21.28], [1.82, 5.01, 21.37], [5.27, 5.01, 21.37], [7.06, 7.54, 23.0], [7.08, 2.45, 23.1], [3.54, 5.07, 23.08], [3.53, 2.61, 23.14], [3.56, 7.49, 23.03], [5.25, 5.11, 24.88], [1.81, 5.13, 24.85], [5.21, 9.83, 25.11], [1.69, 9.73, 24.94], [3.49, 2.46, 26.39], [3.45, 7.48, 26.71], [0.01, 9.97, 26.8], [0.7, 6.87, 28.69], [0.09, 2.44, 26.47], [2.78, 0.18, 28.66], [5.89, 1.22, 29.39], [4.24, 4.48, 45.87], [2.13, 3.47, 46.54], [1.06, 4.23, 44.46], [5.8, 3.38, 44.37], [4.58, 4.24, 42.39], [2.23, 3.4, 42.42], [1.05, 4.23, 40.42], [5.79, 3.38, 40.42], [4.59, 4.23, 38.44], [2.25, 3.38, 38.44], [1.05, 4.23, 36.46], [5.79, 3.38, 36.46], [4.59, 4.25, 34.49], [2.24, 3.4, 34.46], [1.09, 4.23, 32.39], [5.81, 3.39, 32.52], [4.24, 4.44, 30.97], [2.13, 3.48, 30.3], [6.6, 7.82, 45.87], [4.49, 6.81, 46.54], [3.42, 7.57, 44.46], [1.08, 6.72, 44.37], [6.94, 7.58, 42.39], [4.59, 6.74, 42.42], [3.41, 7.57, 40.42], [1.07, 6.72, 40.42], [6.95, 7.57, 38.44], [4.61, 6.72, 38.44], [3.41, 7.57, 36.46], [1.07, 6.72, 36.46], [6.95, 7.54, 34.47], [4.59, 6.74, 34.45], [3.43, 7.54, 32.39], [1.06, 6.74, 32.47], [6.79, 7.44, 30.53], [4.46, 6.76, 30.31], [1.88, 1.14, 45.87], [6.85, 0.13, 46.54], [5.78, 0.89, 44.46], [3.44, 0.04, 44.37], [2.22, 0.9, 42.39], [6.95, 0.06, 42.42], [5.77, 0.89, 40.42], [3.43, 0.04, 40.42], [2.23, 0.89, 38.44], [6.97, 0.04, 38.44], [5.77, 0.89, 36.46], [3.43, 0.04, 36.46], [2.24, 0.91, 34.48], [7.0, 0.02, 34.55], [5.71, 0.92, 32.68], [3.42, 0.03, 32.5], [2.24, 1.07, 30.61], [7.04, 10.01, 30.86]], "relaxed_positions_A": [[1.76, 5.02, 7.22], [5.32, 5.01, 7.23], [0.0, 7.34, 9.07], [7.09, 2.68, 9.07], [3.54, 5.01, 8.85], [3.54, 2.56, 8.93], [3.55, 7.46, 8.93], [5.23, 5.01, 10.66], [1.85, 5.01, 10.66], [5.38, 0.0, 10.71], [1.71, 10.02, 10.71], [3.54, 2.52, 12.46], [3.54, 7.5, 12.46], [0.0, 0.0, 12.47], [7.08, 7.58, 12.48], [0.0, 2.45, 12.48], [1.73, 10.02, 14.19], [5.36, 10.02, 14.19], [1.82, 5.01, 14.28], [5.27, 5.01, 14.28], [0.0, 7.52, 16.01], [0.0, 2.51, 16.01], [3.54, 5.01, 16.01], [3.54, 2.57, 16.01], [3.54, 7.45, 16.01], [5.27, 5.01, 17.74], [1.82, 5.01, 17.74], [5.36, 10.02, 17.82], [1.73, 10.02, 17.82], [3.54, 2.51, 19.55], [3.54, 7.52, 19.55], [0.0, 0.0, 19.55], [0.0, 7.58, 19.55], [0.0, 2.44, 19.55], [1.73, 0.0, 21.28], [5.36, 0.0, 21.28], [1.82, 5.01, 21.37], [5.27, 5.01, 21.37], [7.06, 7.56, 23.03], [7.08, 2.42, 23.14], [3.54, 5.07, 23.09], [3.54, 2.62, 23.14], [3.56, 7.49, 23.02], [5.26, 5.11, 24.86], [1.81, 5.13, 24.85], [5.23, 9.84, 25.08], [1.72, 9.74, 24.94], [3.52, 2.48, 26.43], [3.47, 7.48, 26.74], [0.01, 9.98, 26.8], [0.67, 6.86, 28.63], [0.1, 2.45, 26.46], [2.77, 0.17, 28.61], [5.86, 1.22, 29.36], [4.24, 4.48, 45.85], [2.12, 3.47, 46.52], [1.05, 4.23, 44.44], [5.8, 3.38, 44.35], [4.58, 4.24, 42.37], [2.22, 3.4, 42.4], [1.04, 4.23, 40.4], [5.79, 3.38, 40.4], [4.59, 4.23, 38.42], [2.24, 3.38, 38.42], [1.04, 4.23, 36.44], [5.79, 3.38, 36.44], [4.59, 4.25, 34.47], [2.23, 3.4, 34.43], [1.1, 4.23, 32.36], [5.82, 3.39, 32.49], [4.25, 4.43, 30.93], [2.14, 3.48, 30.26], [6.6, 7.82, 45.85], [4.48, 6.81, 46.52], [3.41, 7.57, 44.44], [1.07, 6.72, 44.35], [6.94, 7.58, 42.37], [4.59, 6.74, 42.4], [3.41, 7.57, 40.4], [1.06, 6.72, 40.4], [6.95, 7.57, 38.42], [4.61, 6.72, 38.42], [3.41, 7.57, 36.44], [1.06, 6.72, 36.44], [6.94, 7.54, 34.45], [4.58, 6.74, 34.43], [3.43, 7.54, 32.37], [1.06, 6.74, 32.44], [6.79, 7.44, 30.49], [4.46, 6.75, 30.28], [1.87, 1.14, 45.85], [6.85, 0.13, 46.52], [5.78, 0.89, 44.44], [3.43, 0.04, 44.35], [2.21, 0.9, 42.37], [6.95, 0.06, 42.4], [5.77, 0.89, 40.4], [3.43, 0.04, 40.4], [2.22, 0.89, 38.42], [6.97, 0.04, 38.42], [5.77, 0.89, 36.44], [3.43, 0.04, 36.44], [2.23, 0.91, 34.46], [6.99, 0.01, 34.52], [5.71, 0.91, 32.65], [3.42, 0.02, 32.47], [2.24, 1.06, 30.58], [7.05, 9.99, 30.83]], "largest_force_eV_per_A": 0.024}, "notes_on_the_results": {"warnings": ["Rb₂SnCl₆'s bare levels, and so the dipole, are those of its partly filled plane, and may be far from a real surface's. So may the line-up, where the crystals hardly bond.", "The joined cell has rearranged, moving an atom of Cl in Rb₂SnCl₆ by 2.2 Å, and another search could end elsewhere.", "The crystals have begun to react or mix, and the values include that. These atoms have lost at least half of their shortest bonds to their own crystal, and are bonded to the other: 2 Cl of Rb₂SnCl₆ (from Sn to Al)."]}, "run_times": ["structure search with the learned potential PET-MAD and D3 (108 atoms): 231 s on 16 vCPUs (AMD EPYC).", "r²SCAN+rVV10 potentials and edges of a bulk crystal in our DFT code, 2 runs (2 to 9 atoms): 4 to 10 s each on 16 vCPUs (AMD EPYC).", "HSE06 band edges of a bulk crystal in our DFT code, 2 runs (2 to 9 atoms): 6 to 7 s each on 16 vCPUs (AMD EPYC).", "r²SCAN+rVV10 relaxation of a slab in our DFT code, 3 runs (54 to 108 atoms): 25 to 327 s each on 16 vCPUs (AMD EPYC, Intel Xeon).", "r²SCAN+rVV10 single point of a slab in our DFT code, 3 runs (54 to 108 atoms): 19 to 97 s each on 16 vCPUs (AMD EPYC)."]}